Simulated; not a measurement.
{"reaction": "SiH(N(CH3)2)3 + NH2 → Si(N(CH3)2)3 + NH3", "what": "Abstraction in the gas: NH2 takes H from Si.", "about": "One reaction of two uncharged molecules in the gas. The first is a precursor for atomic layer or chemical vapour deposition, a fragment of one or the product of its earlier exchanges, and the other a co-reactant, etchant, by-product or radical that it may meet. Such reactions run where doses overlap, and are only analogues of those on a surface. The reaction was listed by rule, so the same pair may react faster in another way, and its molecules may never have been made. Each is taken as a monomer, though some, such as BH3 and many of Al's, dimerise. Formulas show which atoms are joined, and no multiple bonds.", "method": {"program": "PySCF 2.15.1, in Gaussian basis sets with density fitting. Elements beyond Kr have scalar-relativistic core potentials, and lighter ones no relativity.", "search": "The learned potential OrbMol-v2 searched each molecule's shapes, conformers and spins. It sought the path from random guesses with the bonds half made, and by drawing the free molecules together, and followed each saddle down on both sides. Isomers of one complex are taken to interconvert freely.", "structures": "The lowest few forms of each molecule and the lowest path's saddles were relaxed in ωB97X-D3(BJ), in def2-TZVP with def2-SVP on C and H. So were that path's intermediates, and the reactants' complex and the deepest one where the potential binds them by over 34 kJ/mol, in one whole spin. That functional also gave the harmonic vibrations (by finite differences), the dipoles, the Mayer bond orders and the Hirshfeld charges, whose free atoms are spherical, spin-restricted Hartree–Fock ones.", "energies": "Single points on those structures in def2-TZVPD, with no counterpoise correction. ωB97M-V is the main method, and each molecule has the spin that is lowest in it. Open shells are unrestricted, and so is a singlet saddle, pair's complex or molecule with a partly filled d shell, where ωB97X-D3(BJ) finds that lower. Those states were tested for stability only in that functional, from which the others start. The d⁰ molecules of Cr, Ru and Os were tested too, unless a doubt says otherwise, but are taken as open shells only where all four functionals prefer that by 8 kJ/mol or more, since exact exchange favours it. Other singlet molecules are restricted and untested. r²SCAN has no exact exchange, and usually puts barriers too low. Spin–orbit coupling is left out, but for the levels of free O, OH and halogen atoms, which are from separate first-order PBE0 runs in our DFT code.", "thermal_terms": "Ideal gases at 1 bar, of rigid rotors with unscaled harmonic vibrations, each in one conformer. The entropy of modes under about 100 cm⁻¹ is damped by Grimme's formula. All the methods share these terms.", "rates": "Transition-state theory from the free reactants over each saddle, with Eckart's tunnelling. That is in series with their meeting, as hard spheres 5 Å across, and with the products' parting, by detailed balance with such a meeting (or for a single product, with its falling apart at kT/h). They're forward rates, in the limit of high pressure, with any complex in a steady state. An error of 10 kJ/mol changes one eightfold at 300 °C. The shared entropies' error can be tenfold too, and isn't in the spread."}, "known_errors": ["Against measurements on small molecules, ωB97M-V missed three of our five marks. Its reaction enthalpies are off by 7 kJ/mol on average (8%) in 27 cases with no transition metal, which passed, and by 20 (24%) in 14 with one, which missed. Its 16 rates of abstraction are off threefold on average, which passed. Its 12 other rates are off twentyfold, and their changes between like cases by 106%, which missed. The worst are its only two of transition metals: Ti(NMe2)4 with NH3 is ten million times too slow, for no known reason, and Fe(CO)4 with H2, which changes spin, 20,000 times too fast. Its 20 activation energies are off by 7 kJ/mol (42%), which missed. In that order CCSD(T), which lacks that Ti case, is off by 6%, 16%, elevenfold, eightfold and 21%. Four more cases have no calculated rate. Nearly all the rates are of silanes and germanes, and none is of Mo, W, Ru, Rh or Ir, nor of an exchange between centres, a silylation, an addition to an oxo or a transfer of O.", "In 47 random cases with a rate, most of them small, a separate search from other random starts gave one over ten times higher in 1 (2%), by 300,000 times, and over ten times lower in 2.", "DFT refines only the potential's lowest saddle for a stage, unless that fails. "], "molecules": {"SiH(N(CH3)2)3": {"spin": "singlet", "reacting_bonds": ["Si–H 1.49 Å, order 0.97"], "charges_e": ["Si +0.41"], "dipole_D": 1.03, "symmetry_number": 3}, "NH2": {"spin": "doublet", "dipole_D": 1.95, "symmetry_number": 2}, "Si(N(CH3)2)3": {"spin": "doublet", "dipole_D": 1.0, "symmetry_number": 3}, "NH3": {"spin": "singlet", "reacting_bonds": ["N–H 1.01 Å, order 1.00"], "charges_e": ["N -0.33"], "dipole_D": 1.7, "symmetry_number": 3}}, "reaction_enthalpy_at_298_K_kJ_mol": {"ωB97M-V": -46.1, "PW6B95-D3(BJ)": -57.4, "PBE0-D3(BJ)": -60.2, "r²SCAN-D4": -57.3, "range": "14.1 kJ/mol, 26% of their mean size", "signs": "agree"}, "of_which_zero_point_kJ_mol": 14.5, "reaction_entropy_at_298_K_J_mol_K": 18.1, "ωB97M-V_reaction_free_energy_at_1_bar_kJ_mol": {"100 °C": -52.6, "200 °C": -54.0, "300 °C": -55.2, "400 °C": -56.2}, "paths": [{"whole_spin": "doublet", "tries": 224, "path": "The lowest found. A lower one may exist.", "stages": [{"saddle_between": "the reactants' complex and the products' complex, by descents on the potential, whose saddle is like this one", "imaginary_mode_cm-1": "964i", "enthalpy_over_the_free_reactants_at_298_K_kJ_mol": {"ωB97M-V": 15.0, "PW6B95-D3(BJ)": 2.2, "PBE0-D3(BJ)": -4.1, "r²SCAN-D4": -7.3, "range": "22.3 kJ/mol, of values near zero", "signs": "differ"}, "of_which_zero_point_kJ_mol": 1.5, "entropy_at_298_K_J_mol_K": -120.5, "parting": ["Si–H 1.62 Å, order 0.70"], "forming": ["N–H 1.46 Å, order 0.35"], "charge_on_the_first_reactants_atoms_e": 0.11, "spin_on_them": 0.38, "structure_Å": "C 0.00 0.00 0.00; H 1.10 0.05 -0.02; H -0.33 -0.64 -0.84; H -0.31 -0.50 0.94; N -0.56 1.33 -0.10; C -2.01 1.36 -0.15; H -2.36 2.40 -0.20; H -2.40 0.83 -1.03; H -2.45 0.90 0.76; Si 0.32 2.75 -0.46; H -0.39 4.00 0.28; N 1.93 2.51 0.08; C 2.20 2.17 1.46; H 1.27 1.84 1.96; H 2.61 3.03 2.03; H 2.93 1.34 1.54; C 3.09 2.99 -0.64; H 2.82 3.25 -1.67; H 3.88 2.22 -0.68; H 3.53 3.89 -0.17; N 0.26 3.20 -2.12; C 0.32 4.58 -2.54; H 0.10 5.25 -1.70; H -0.44 4.78 -3.33; H 1.31 4.85 -2.96; C 0.43 2.22 -3.17; H 0.31 1.20 -2.77; H 1.43 2.28 -3.65; H -0.33 2.36 -3.97; N -0.97 5.12 1.02; H -0.20 5.19 1.69; H -1.66 4.55 1.53"}]}], "rates": {"°C": [100, 200, 300, 400], "log10_rate_constant_cm3_per_molecule_and_s": {"ωB97M-V": [-14.7, -14.3, -13.9, -13.7], "PW6B95-D3(BJ)": [-13.0, -12.9, -12.8, -12.8], "PBE0-D3(BJ)": [-12.3, -12.3, -12.3, -12.3], "r²SCAN-D4": [-11.8, -12.0, -12.0, -12.1], "range": [2.9, 2.3, 1.9, 1.6]}, "ωB97M-V_log10_chance_per_collision": [-5.4, -5.1, -4.8, -4.6], "ωB97M-V_limited_at_300_°C_by": "a saddle", "ωB97M-V_tunnelling_factor_at_the_highest_saddle": [1.8, 1.5, 1.3, 1.2]}, "run_times": ["search over shapes, conformers and spins, with the learned potential OrbMol-v2, 2 runs (28 to 29 atoms): 83 to 133 s each on 16 vCPUs (AMD EPYC).", "ωB97X-D3(BJ) relaxations and vibrations, and single points in four functionals, in PySCF, 2 runs (28 to 29 atoms): 1,733 to 2,529 s each on 16 vCPUs (AMD EPYC).", "search over shapes, conformers and spins, with the learned potential OrbMol-v2, 2 runs (3 to 4 atoms): 9 to 12 s each on 4 vCPUs (AMD EPYC).", "ωB97X-D3(BJ) relaxations and vibrations, and single points in four functionals, in PySCF, 2 runs (3 to 4 atoms): 12 to 16 s each on 4 vCPUs (AMD EPYC).", "search for a reaction's path, with the learned potential OrbMol-v2, 2 runs (32 atoms): 1,684 to 1,841 s each on 16 vCPUs (AMD EPYC).", "ωB97X-D3(BJ) saddle search and vibrations, and single points in four functionals, in PySCF (32 atoms): 4,841 s on 16 vCPUs (AMD EPYC)."]}